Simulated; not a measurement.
{"reaction": "Co(acac)2 + SiH2I2 → Co(acac)I + SiH2IOC(CH3)(CHC(CH3)(O))", "what": "Exchange of ligands in the gas: acac on Co changes places with I on the Si of SiH2I2.", "abbreviations": {"acac": "acetylacetonate, C5H7O2"}, "about": "One reaction of two uncharged molecules in the gas. The first is a precursor for atomic layer or chemical vapour deposition, a fragment of one or the product of its earlier exchanges, and the other a co-reactant, etchant, by-product or radical that it may meet. Such reactions run where doses overlap, and are only analogues of those on a surface. The reaction was listed by rule, so the same pair may react faster in another way, and its molecules may never have been made. Each is taken as a monomer, though some, such as BH3 and many of Al's, dimerise. Formulas show which atoms are joined, and no multiple bonds.", "method": {"program": "PySCF 2.15.1, in Gaussian basis sets with density fitting. Elements beyond Kr have scalar-relativistic core potentials, and lighter ones no relativity.", "search": "The learned potential OrbMol-v2 searched each molecule's shapes, conformers and spins. It sought the path from random guesses with the bonds half made, and by drawing the free molecules together, and followed each saddle down on both sides. Isomers of one complex are taken to interconvert freely.", "structures": "The lowest few forms of each molecule and the lowest path's saddles were relaxed in ωB97X-D3(BJ), in def2-TZVP with def2-SVP on C and H. So were that path's intermediates, and the reactants' complex and the deepest one where the potential binds them by over 34 kJ/mol, in one whole spin. That functional also gave the harmonic vibrations (by finite differences), the dipoles, the Mayer bond orders and the Hirshfeld charges, whose free atoms are spherical, spin-restricted Hartree–Fock ones.", "energies": "Single points on those structures in def2-TZVPD, with no counterpoise correction. ωB97M-V is the main method, and each molecule has the spin that is lowest in it. Open shells are unrestricted, and so is a singlet saddle, pair's complex or molecule with a partly filled d shell, where ωB97X-D3(BJ) finds that lower. Those states were tested for stability only in that functional, from which the others start. The d⁰ molecules of Cr, Ru and Os were tested too, unless a doubt says otherwise, but are taken as open shells only where all four functionals prefer that by 8 kJ/mol or more, since exact exchange favours it. Other singlet molecules are restricted and untested. r²SCAN has no exact exchange, and usually puts barriers too low. Spin–orbit coupling is left out, but for the levels of free O, OH and halogen atoms, which are from separate first-order PBE0 runs in our DFT code.", "thermal_terms": "Ideal gases at 1 bar, of rigid rotors with unscaled harmonic vibrations, each in one conformer. The entropy of modes under about 100 cm⁻¹ is damped by Grimme's formula. All the methods share these terms.", "rates": "Transition-state theory from the free reactants over each saddle, with Eckart's tunnelling. That is in series with their meeting, as hard spheres 5 Å across, and with the products' parting, by detailed balance with such a meeting (or for a single product, with its falling apart at kT/h). They're forward rates, in the limit of high pressure, with any complex in a steady state. An error of 10 kJ/mol changes one eightfold at 300 °C. The shared entropies' error can be tenfold too, and isn't in the spread."}, "known_errors": ["Against measurements on small molecules, ωB97M-V missed three of our five marks. Its reaction enthalpies are off by 7 kJ/mol on average (8%) in 27 cases with no transition metal, which passed, and by 20 (24%) in 14 with one, which missed. Its 16 rates of abstraction are off threefold on average, which passed. Its 12 other rates are off twentyfold, and their changes between like cases by 106%, which missed. The worst are its only two of transition metals: Ti(NMe2)4 with NH3 is ten million times too slow, for no known reason, and Fe(CO)4 with H2, which changes spin, 20,000 times too fast. Its 20 activation energies are off by 7 kJ/mol (42%), which missed. In that order CCSD(T), which lacks that Ti case, is off by 6%, 16%, elevenfold, eightfold and 21%. Four more cases have no calculated rate. Nearly all the rates are of silanes and germanes, and none is of Mo, W, Ru, Rh or Ir, nor of an exchange between centres, a silylation, an addition to an oxo or a transfer of O.", "In 47 random cases with a rate, most of them small, a separate search from other random starts gave one over ten times higher in 1 (2%), by 300,000 times, and over ten times lower in 2.", "DFT refines only the potential's lowest saddle for a stage, unless that fails. "], "molecules": {"Co(acac)2": {"spin": "quartet", "reacting_bonds": ["Co–O 1.95 Å, order 0.48; summed over that group's 2 donor atoms, 0.97"], "charges_e": ["Co +0.43"], "dipole_D": 0.01, "symmetry_number": 4}, "SiH2I2": {"spin": "singlet", "reacting_bonds": ["Si–I 2.41 Å, order 1.18"], "charges_e": ["Si +0.24"], "dipole_D": 0.84, "symmetry_number": 2}, "Co(acac)I": {"spin": "quartet", "reacting_bonds": ["Co–I 2.45 Å, order 1.10"], "charges_e": ["Co +0.38"], "dipole_D": 6.37, "symmetry_number": 2}, "SiH2IOC(CH3)(CHC(CH3)(O))": {"spin": "singlet", "reacting_bonds": ["Si–O 1.72 Å, order 0.88; summed over that group's 2 donor atoms, 1.44"], "charges_e": ["Si +0.33"], "dipole_D": 8.19, "symmetry_number": 1}}, "reaction_enthalpy_at_298_K_kJ_mol": {"ωB97M-V": 15.7, "PW6B95-D3(BJ)": 18.6, "PBE0-D3(BJ)": 22.7, "r²SCAN-D4": 19.0, "range": "7.0 kJ/mol, 37% of their mean size", "signs": "agree"}, "of_which_zero_point_kJ_mol": 3.8, "reaction_entropy_at_298_K_J_mol_K": 18.7, "ωB97M-V_reaction_free_energy_at_1_bar_kJ_mol": {"100 °C": 8.7, "200 °C": 6.8, "300 °C": 4.9, "400 °C": 3.1}, "paths": [{"whole_spin": "quartet", "tries": 224, "path": "The lowest found. A lower one may exist.", "stages": [{"saddle_between": "the reactants' complex and an intermediate with both the old and the new bonds, by descents on the potential, whose saddle is like this one", "imaginary_mode_cm-1": "47i", "enthalpy_over_the_free_reactants_at_298_K_kJ_mol": {"ωB97M-V": -2.6, "PW6B95-D3(BJ)": -1.6, "PBE0-D3(BJ)": 2.7, "r²SCAN-D4": 6.9, "range": "9.5 kJ/mol, of values near zero", "signs": "differ"}, "of_which_zero_point_kJ_mol": 3.1, "entropy_at_298_K_J_mol_K": -181.8, "parting": ["Co–O 1.97 Å, order 0.49; summed over that group's 2 donor atoms, 0.76", "Si–I 2.45 Å, order 1.02"], "forming": ["Co–I 2.82 Å, order 0.36", "Si–O 2.35 Å, order 0.20"], "charge_on_the_first_reactants_atoms_e": 0.01, "spin_on_them": 2.95, "structure_Å": "Co 0.00 0.00 0.00; C -0.13 3.05 2.95; H 0.75 3.60 2.59; H -0.92 3.76 3.25; H 0.19 2.47 3.83; C -0.58 2.09 1.87; O 0.28 1.23 1.53; C -1.88 2.23 1.34; H -2.50 3.03 1.74; C -2.46 1.41 0.35; C -3.89 1.66 -0.06; H -3.92 1.85 -1.15; H -4.35 2.50 0.47; H -4.48 0.74 0.12; O -1.89 0.44 -0.24; C 4.24 -1.00 0.47; H 4.46 -0.04 0.96; H 4.68 -0.97 -0.54; H 4.71 -1.81 1.04; C 2.74 -1.19 0.36; O 2.08 -0.23 -0.17; C 2.18 -2.38 0.82; H 2.86 -3.13 1.23; C 0.81 -2.71 0.76; C 0.36 -4.09 1.19; H -0.39 -3.99 1.99; H 1.19 -4.72 1.53; H -0.14 -4.57 0.33; O -0.11 -1.93 0.37; I 3.79 4.04 -1.63; Si 2.90 1.84 -0.92; H 2.87 2.01 0.54; H 3.84 0.93 -1.59; I 0.71 1.86 -2.00"}, {"saddle_between": "an intermediate with both the old and the new bonds and the products' complex, by descents in DFT", "imaginary_mode_cm-1": "29i", "enthalpy_over_the_free_reactants_at_298_K_kJ_mol": {"ωB97M-V": 9.3, "PW6B95-D3(BJ)": 3.6, "PBE0-D3(BJ)": 12.0, "r²SCAN-D4": 15.6, "range": "12.0 kJ/mol, 119% of their mean size", "signs": "agree"}, "of_which_zero_point_kJ_mol": 5.8, "entropy_at_298_K_J_mol_K": -194.6, "parting": ["Co–O 1.99 Å, order 0.43; summed over that group's 2 donor atoms, 0.55", "Si–I 2.71 Å, order 0.70"], "forming": ["Co–I 2.63 Å, order 0.58", "Si–O 1.82 Å, order 0.66"], "charge_on_the_first_reactants_atoms_e": 0.18, "spin_on_them": 2.92, "structure_Å": "Co 0.00 0.00 0.00; C -2.89 1.24 2.84; H -2.21 1.87 3.43; H -3.86 1.74 2.74; H -3.01 0.29 3.37; C -2.23 0.98 1.51; O -1.12 0.34 1.57; C -2.85 1.42 0.33; H -3.80 1.95 0.43; C -2.38 1.23 -0.99; C -3.19 1.75 -2.15; H -2.58 2.48 -2.71; H -4.12 2.23 -1.83; H -3.41 0.92 -2.83; O -1.30 0.63 -1.31; C 0.79 -4.16 -0.85; H 1.73 -4.24 -1.43; H -0.05 -4.13 -1.56; H 0.72 -5.04 -0.20; C 0.84 -2.87 -0.06; O 0.35 -1.86 -0.61; C 1.47 -2.91 1.22; H 1.81 -3.88 1.57; C 1.73 -1.82 2.03; C 2.46 -2.00 3.33; H 3.36 -1.38 3.35; H 2.74 -3.05 3.48; H 1.82 -1.68 4.17; O 1.39 -0.60 1.68; I 0.61 3.17 3.29; Si 1.52 0.92 2.67; H 0.79 0.27 3.79; H 2.95 0.99 3.01; I 1.86 1.85 0.15"}], "lowest_complexes_found": [{"what": "the products' complex", "enthalpy_over_the_free_reactants_at_298_K_kJ_mol": {"ωB97M-V": -92.4, "PW6B95-D3(BJ)": -90.2, "PBE0-D3(BJ)": -85.7, "r²SCAN-D4": -83.3, "range": "9.1 kJ/mol, 10% of their mean size", "signs": "agree"}, "entropy_at_298_K_J_mol_K": -174.7, "parting": ["Co–O 3.35 Å, order 0.00", "Si–I 3.78 Å, order 0.06"], "forming": ["Co–I 2.56 Å, order 0.78", "Si–O 1.71 Å, order 0.89; summed over that group's 2 donor atoms, 1.61"], "other_bonds_between_the_two": ["Co–I 2.63 Å, order 0.60"], "charge_on_the_first_reactants_atoms_e": 0.23, "spin_on_them": 2.83}, {"what": "the reactants' complex", "enthalpy_over_the_free_reactants_at_298_K_kJ_mol": {"ωB97M-V": -28.8, "PW6B95-D3(BJ)": -30.3, "PBE0-D3(BJ)": -26.4, "r²SCAN-D4": -22.6, "range": "7.7 kJ/mol, 28% of their mean size", "signs": "agree"}, "entropy_at_298_K_J_mol_K": -164.4, "parting": ["Co–O 1.95 Å, order 0.51; summed over that group's 2 donor atoms, 0.94", "Si–I 2.41 Å, order 1.16"], "forming": ["Co–I 4.19 Å, order 0.00", "Si–O 2.85 Å, order 0.05"], "charge_on_the_first_reactants_atoms_e": 0.05, "spin_on_them": 3.0}, {"what": "an intermediate with both the old and the new bonds", "enthalpy_over_the_free_reactants_at_298_K_kJ_mol": {"ωB97M-V": -1.2, "PW6B95-D3(BJ)": -1.7, "PBE0-D3(BJ)": 2.5, "r²SCAN-D4": 5.4, "range": "7.1 kJ/mol, of values near zero", "signs": "too near zero to tell"}, "entropy_at_298_K_J_mol_K": -172.0, "parting": ["Co–O 1.99 Å, order 0.44; summed over that group's 2 donor atoms, 0.63", "Si–I 2.49 Å, order 0.94"], "forming": ["Co–I 2.68 Å, order 0.50", "Si–O 1.97 Å, order 0.48"], "charge_on_the_first_reactants_atoms_e": 0.11, "spin_on_them": 2.93}]}], "rates": {"°C": [100, 200, 300, 400], "log10_rate_constant_cm3_per_molecule_and_s": {"ωB97M-V": [-18.0, -17.6, -17.3, -17.1], "PW6B95-D3(BJ)": [-17.2, -17.0, -16.8, -16.7], "PBE0-D3(BJ)": [-18.3, -17.9, -17.6, -17.3], "r²SCAN-D4": [-18.8, -18.3, -17.9, -17.6], "range": [1.6, 1.3, 1.1, 0.9]}, "ωB97M-V_log10_chance_per_collision": [-8.2, -7.9, -7.7, -7.5], "ωB97M-V_limited_at_300_°C_by": "a saddle", "ωB97M-V_tunnelling_factor_at_the_highest_saddle": [1.0, 1.0, 1.0, 1.0]}, "run_times": ["search over shapes, conformers and spins, with the learned potential OrbMol-v2 (29 atoms): 114 s on 16 vCPUs (Intel Xeon).", "ωB97X-D3(BJ) relaxations and vibrations, and single points in four functionals, in PySCF (29 atoms): 11,269 s on 16 vCPUs (Intel Xeon).", "search over shapes, conformers and spins, with the learned potential OrbMol-v2, 3 runs (5 to 18 atoms): 13 to 67 s each on 4 vCPUs (AMD EPYC, Intel Xeon).", "ωB97X-D3(BJ) relaxations and vibrations, and single points in four functionals, in PySCF (5 atoms): 118 s on 4 vCPUs (AMD EPYC).", "ωB97X-D3(BJ) relaxations and vibrations, and single points in four functionals, in PySCF, 2 runs (16 to 18 atoms): 1,119 to 4,153 s each on 8 vCPUs (AMD EPYC, Intel Xeon).", "search for a reaction's path, with the learned potential OrbMol-v2, 2 runs (34 atoms): 2,217 to 3,086 s each on 16 vCPUs (AMD EPYC).", "ωB97X-D3(BJ) saddle search and vibrations, and single points in four functionals, in PySCF, 2 runs (34 atoms): 31,610 to 42,476 s each on 32 vCPUs (AMD EPYC).", "ωB97X-D3(BJ) relaxation of a complex, its vibrations, and single points in four functionals, in PySCF, 3 runs (34 atoms): 18,510 to 26,660 s each on 32 vCPUs (AMD EPYC, Intel Xeon)."]}